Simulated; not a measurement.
{"property": "energy of slip along a plane", "host": "Ge", "host_structure": "diamond-cubic", "slip": "slip by 1/2[1 -1 0] on (1 1 1), in the shuffle set", "condition": "−3% of normal strain", "series": ["The slip by 1/2[1 -1 0] on (1 1 1), in the shuffle set in diamond-cubic Ge, by normal strain"], "definition": "It's the generalised stacking-fault energy: the excess over the perfect crystal, for each unit of area, as the crystal above a plane slips on that below. Its highest value is the unstable fault energy, and isn't a dislocation's Peierls barrier. On the straight path the atoms and the cell relax only along the normal. Its second half mirrors its first. On the free path they also relax sideways, at right angles to the vector. No atom relaxes along the vector, and the plane keeps its smallest cell, so a lower route may exist. The strain lies along the normal, with the plane's lattice held. Every functional's energy is at r²SCAN's constant normal stress, and counts the work done against that, which is most of the strain's effect, so their agreement on it says little.", "method": "r²SCAN, with plane waves and PAW, in a leaning periodic cell of 14 atoms with no vacuum, and one slip plane in its 22 Å. The learned potential PET-MAD mapped 165 shifts, up to 1.4 Å to either side of the straight path, in the unstrained neutral crystal. Its lowest route gave the free path's starts. The plane waves faded out smoothly about a cutoff of 360 eV, with Gaussian smearing of 0.05 eV, and energies are taken to zero width. It was relaxed on 7×7×1 k-points, and its energy is on 12×12×1. The DFT code's search for lower electronic states ran on each final structure, and included magnetic ones. HSE06, PBEsol and LDA repeated the highest points as single points on r²SCAN's structures, at 300, 300 and 300 eV. The structures were scaled by 1.000 for PBEsol and 0.991 for LDA, which brings the pure host to that functional's own volume. HSE06 took the coarser mesh, and its energies add r²SCAN's change from that to the finer one. There is no spin–orbit coupling, and no vibration or temperature. Neighbours are listed out to 3.00 Å, or to 1.22 times the nearest one's distance if that is more.", "known_errors": "The energy of slip hasn't been checked against measurements. Cells half as long again moved six curves' tops by 0.3% on average. A search on a wider grid, with about four times the points, found no lower unbroken path for any of 20 curves drawn at random. The effect of strain or of carriers hasn't been checked against measurements.", "geometry_r2SCAN": {"vector_in_the_printed_cells_ang": [2.007, -3.476, 0.0], "its_length_ang": 4.014, "gap_between_the_atomic_planes_ang": 2.412}, "straight_path": {"highest_energy_mJ_per_m2": {"r2SCAN": 1566, "HSE06": 1637, "PBEsol": 1218, "LDA": 1266}, "agreement": "The methods agree on the sign. They span 419, or 29% of their mean size.", "its_share_of_the_vector": 0.5, "steepest_slope_r2SCAN_GPa": 13.63, "curve_r2SCAN": {"share_of_the_vector": [0.071, 0.143, 0.214, 0.286, 0.357, 0.429, 0.5], "energy_mJ_per_m2": [42.8, 173, 392, 701, 1081, 1417, 1566], "restoring_stress_GPa": [3.01, 6.07, 9.22, 12.22, 13.49, 9.22, 0.0], "expansion_along_the_normal_ang": [0.0, -0.01, -0.01, -0.01, 0.0, 0.02, -0.01], "gap_on_the_mesh_eV": [0.39, 0.36, 0.34, 0.25, 0.0, 0.0, 0.0], "shortest_distance_across_the_plane_ang": ["Ge–Ge 2.42", "Ge–Ge 2.44", "Ge–Ge 2.47", "Ge–Ge 2.53", "Ge–Ge 2.63", "Ge–Ge 2.78", "Ge–Ge 2.95"]}, "at_the_highest_point_r2SCAN": {"on_the_coarser_mesh_mJ_per_m2": 1614, "nearest_inequivalent_atoms": [{"element": "Ge", "height_ang": -5.14, "neighbours_ang": "1 Ge at 2.415, 3 Ge at 2.440", "bader_charge_e": 0.0}, {"element": "Ge", "height_ang": -4.38, "neighbours_ang": "1 Ge at 2.429, 3 Ge at 2.440", "bader_charge_e": -0.01}, {"element": "Ge", "height_ang": -1.95, "neighbours_ang": "1 Ge at 2.429, 3 Ge at 2.475", "bader_charge_e": 0.03}, {"element": "Ge", "height_ang": -1.08, "neighbours_ang": "3 Ge at 2.475, 2 Ge at 2.953", "bader_charge_e": -0.02}], "cell_ang": [[4.014, 0.0, 0.0], [2.007, 3.476, 0.0], [-1.004, -0.579, 22.242]], "atoms_ang": ["Ge 2.007 1.159 1.213", "Ge 4.014 2.317 1.982", "Ge 4.014 2.317 4.396", "Ge 0.000 0.000 5.158", "Ge 0.000 0.000 7.588", "Ge 2.007 1.159 8.455", "Ge 5.018 2.897 10.621", "Ge 1.004 0.579 11.489", "Ge 1.004 0.579 13.918", "Ge 3.011 1.738 14.680", "Ge 3.011 1.738 17.095", "Ge 5.018 2.897 17.863", "Ge 5.018 2.897 20.274", "Ge 1.004 0.579 21.045"]}}, "free_path": {"highest_energy_mJ_per_m2": {"r2SCAN": 1463, "HSE06": 1549, "PBEsol": 1109, "LDA": 1149}, "agreement": "The methods agree on the sign. They span 440, or 33% of their mean size.", "its_share_of_the_vector": 0.5, "curve_r2SCAN": {"share_of_the_vector": [0.071, 0.143, 0.214, 0.286, 0.357, 0.429, 0.5, 0.571, 0.643, 0.714, 0.786, 0.857, 0.929], "energy_mJ_per_m2": [42.8, 172, 387, 685, 1041, 1337, 1463, 1337, 1041, 685, 387, 172, 42.8], "restoring_stress_GPa": [2.99, 6.01, 9.01, 11.74, 11.97, 7.83, 0.0, -7.83, -11.97, -11.74, -9.01, -6.01, -2.99], "expansion_along_the_normal_ang": [0.0, -0.01, -0.02, -0.03, -0.03, -0.03, -0.01, -0.03, -0.03, -0.03, -0.02, -0.01, 0.0], "move_to_the_side_ang": [-0.01, -0.05, -0.1, -0.19, -0.35, -0.51, -0.64, -0.51, -0.35, -0.19, -0.1, -0.05, -0.01], "gap_on_the_mesh_eV": [0.39, 0.37, 0.34, 0.22, 0.0, 0.0, 0.0, 0.0, 0.0, 0.22, 0.34, 0.37, 0.39], "shortest_distance_across_the_plane_ang": ["Ge–Ge 2.42", "Ge–Ge 2.44", "Ge–Ge 2.47", "Ge–Ge 2.53", "Ge–Ge 2.62", "Ge–Ge 2.75", "Ge–Ge 2.91", "Ge–Ge 2.75", "Ge–Ge 2.62", "Ge–Ge 2.53", "Ge–Ge 2.47", "Ge–Ge 2.44", "Ge–Ge 2.42"]}, "at_the_highest_point_r2SCAN": {"on_the_coarser_mesh_mJ_per_m2": 1497, "nearest_inequivalent_atoms": [{"element": "Ge", "height_ang": -5.14, "neighbours_ang": "1 Ge at 2.414, 3 Ge at 2.444", "bader_charge_e": 0.0}, {"element": "Ge", "height_ang": -4.36, "neighbours_ang": "1 Ge at 2.419, 3 Ge at 2.444", "bader_charge_e": -0.01}, {"element": "Ge", "height_ang": -1.95, "neighbours_ang": "1 Ge at 2.419, 1 Ge at 2.446, 2 Ge at 2.511", "bader_charge_e": 0.02}, {"element": "Ge", "height_ang": -1.04, "neighbours_ang": "1 Ge at 2.446, 2 Ge at 2.511, 2 Ge at 2.910", "bader_charge_e": -0.02}], "cell_ang": [[4.014, 0.0, 0.0], [2.007, 3.476, 0.0], [-1.554, -0.897, 22.24]], "atoms_ang": ["Ge 2.039 1.177 1.213", "Ge 4.044 2.335 1.984", "Ge 4.082 2.357 4.397", "Ge 0.066 0.038 5.172", "Ge -0.055 -0.032 7.586", "Ge 1.912 1.104 8.495", "Ge 4.631 2.674 10.575", "Ge 0.577 0.333 11.484", "Ge 0.456 0.263 13.899", "Ge 2.461 1.421 14.674", "Ge 2.499 1.443 17.087", "Ge 4.504 2.600 17.858", "Ge 4.502 2.599 20.269", "Ge 0.487 0.281 21.041"]}}, "perfect_crystal_r2SCAN": {"space_group": "Fd-3m (227)", "unstrained_cell_to_which_the_indices_refer": {"a_ang": 5.677, "b_ang": 5.677, "c_ang": 5.677, "alpha": 90.0, "beta": 90.0, "gamma": 90.0}, "bulk_modulus_at_fixed_shape_and_sites_GPa": 72, "unstrained_gap_eV": 0.36, "stress_xx_yy_zz_GPa_tension_positive": [-1.0, -1.0, -5.2], "atoms": [{"element": "Ge", "neighbours_ang": "1 Ge at 2.412, 3 Ge at 2.441", "bader_charge_e": 0.0}]}, "run_times": ["r²SCAN relaxation of the perfect crystal, in the DFT code (2 atoms): 8 s on 8 vCPUs (AMD EPYC).", "a search of paths of slip on the learned potential PET-MAD (8 atoms): 25 s on 16 vCPUs (AMD EPYC).", "r²SCAN single points of the perfect crystal, in the DFT code (14 atoms): 65 s on 8 vCPUs (AMD EPYC).", "r²SCAN relaxations and single points along a slip, in the DFT code, 3 runs (14 atoms): 41 to 453 s each on 16 vCPUs (AMD EPYC).", "HSE06 single points on r²SCAN's structures, in the DFT code (14 atoms): 18 s on one H100.", "PBEsol search for the perfect crystal's volume, in the DFT code (2 atoms): 3 s on 8 vCPUs (AMD EPYC).", "PBEsol single points on r²SCAN's structures, in the DFT code (14 atoms): 29 s on 16 vCPUs (AMD EPYC).", "LDA search for the perfect crystal's volume, in the DFT code (2 atoms): 4 s on 8 vCPUs (AMD EPYC).", "LDA single points on r²SCAN's structures, in the DFT code (14 atoms): 37 s on 16 vCPUs (AMD EPYC)."]}